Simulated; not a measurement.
{"reaction": "Al(N(CH3)2)3 + CH3SH → Al(N(CH3)2)2(CH3S) + HN(CH3)2", "what": "Protolysis in the gas: the CH3S of CH3SH takes the place of N(CH3)2 on Al, and that leaves with its H.", "about": "One reaction of two uncharged molecules in the gas. The first is a precursor for atomic layer or chemical vapour deposition, a fragment of one or the product of its earlier exchanges, and the other a co-reactant, etchant, by-product or radical that it may meet. Such reactions run where doses overlap, and are only analogues of those on a surface. The reaction was listed by rule, so the same pair may react faster in another way, and its molecules may never have been made. Each is taken as a monomer, though some, such as BH3 and many of Al's, dimerise. Formulas show which atoms are joined, and no multiple bonds.", "method": {"program": "PySCF 2.15.1, in Gaussian basis sets with density fitting. Elements beyond Kr have scalar-relativistic core potentials, and lighter ones no relativity.", "search": "The learned potential OrbMol-v2 searched each molecule's shapes, conformers and spins. It sought the path from random guesses with the bonds half made, and by drawing the free molecules together, and followed each saddle down on both sides. Isomers of one complex are taken to interconvert freely.", "structures": "The lowest few forms of each molecule and the lowest path's saddles were relaxed in ωB97X-D3(BJ), in def2-TZVP with def2-SVP on C and H. So were that path's intermediates, and the reactants' complex and the deepest one where the potential binds them by over 34 kJ/mol, in one whole spin. That functional also gave the harmonic vibrations (by finite differences), the dipoles, the Mayer bond orders and the Hirshfeld charges, whose free atoms are spherical, spin-restricted Hartree–Fock ones.", "energies": "Single points on those structures in def2-TZVPD, with no counterpoise correction. ωB97M-V is the main method, and each molecule has the spin that is lowest in it. Open shells are unrestricted, and so is a singlet saddle, pair's complex or molecule with a partly filled d shell, where ωB97X-D3(BJ) finds that lower. Those states were tested for stability only in that functional, from which the others start. The d⁰ molecules of Cr, Ru and Os were tested too, unless a doubt says otherwise, but are taken as open shells only where all four functionals prefer that by 8 kJ/mol or more, since exact exchange favours it. Other singlet molecules are restricted and untested. r²SCAN has no exact exchange, and usually puts barriers too low. Spin–orbit coupling is left out, but for the levels of free O, OH and halogen atoms, which are from separate first-order PBE0 runs in our DFT code.", "thermal_terms": "Ideal gases at 1 bar, of rigid rotors with unscaled harmonic vibrations, each in one conformer. The entropy of modes under about 100 cm⁻¹ is damped by Grimme's formula. All the methods share these terms.", "rates": "Transition-state theory from the free reactants over each saddle, with Eckart's tunnelling. That is in series with their meeting, as hard spheres 5 Å across, and with the products' parting, by detailed balance with such a meeting (or for a single product, with its falling apart at kT/h). They're forward rates, in the limit of high pressure, with any complex in a steady state. An error of 10 kJ/mol changes one eightfold at 300 °C. The shared entropies' error can be tenfold too, and isn't in the spread."}, "known_errors": ["Against measurements on small molecules, ωB97M-V missed three of our five marks. Its reaction enthalpies are off by 7 kJ/mol on average (8%) in 27 cases with no transition metal, which passed, and by 20 (24%) in 14 with one, which missed. Its 16 rates of abstraction are off threefold on average, which passed. Its 12 other rates are off twentyfold, and their changes between like cases by 106%, which missed. The worst are its only two of transition metals: Ti(NMe2)4 with NH3 is ten million times too slow, for no known reason, and Fe(CO)4 with H2, which changes spin, 20,000 times too fast. Its 20 activation energies are off by 7 kJ/mol (42%), which missed. In that order CCSD(T), which lacks that Ti case, is off by 6%, 16%, elevenfold, eightfold and 21%. Four more cases have no calculated rate. Nearly all the rates are of silanes and germanes, and none is of Mo, W, Ru, Rh or Ir, nor of an exchange between centres, a silylation, an addition to an oxo or a transfer of O.", "In 47 random cases with a rate, most of them small, a separate search from other random starts gave one over ten times higher in 1 (2%), by 300,000 times, and over ten times lower in 2.", "DFT refines only the potential's lowest saddle for a stage, unless that fails. "], "molecules": {"Al(N(CH3)2)3": {"spin": "singlet", "reacting_bonds": ["Al–N 1.78 Å, order 1.11"], "charges_e": ["Al +0.58"], "dipole_D": 0.0, "symmetry_number": 6}, "CH3SH": {"spin": "singlet", "reacting_bonds": ["H–S 1.34 Å, order 0.98"], "dipole_D": 1.59, "symmetry_number": 1}, "Al(N(CH3)2)2(CH3S)": {"spin": "singlet", "reacting_bonds": ["Al–S 2.18 Å, order 1.18"], "charges_e": ["Al +0.52"], "dipole_D": 1.88, "symmetry_number": 1}, "HN(CH3)2": {"spin": "singlet", "reacting_bonds": ["H–N 1.01 Å, order 0.98"], "dipole_D": 1.07, "symmetry_number": 1}}, "reaction_enthalpy_at_298_K_kJ_mol": {"ωB97M-V": -15.1, "PW6B95-D3(BJ)": -19.1, "PBE0-D3(BJ)": -22.4, "r²SCAN-D4": -18.1, "range": "7.3 kJ/mol, 39% of their mean size", "signs": "agree"}, "of_which_zero_point_kJ_mol": 9.7, "reaction_entropy_at_298_K_J_mol_K": 20.8, "ωB97M-V_reaction_free_energy_at_1_bar_kJ_mol": {"100 °C": -22.7, "200 °C": -24.5, "300 °C": -26.2, "400 °C": -27.8}, "paths": [{"whole_spin": "singlet", "tries": 232, "path": "The lowest found. A lower one may exist.", "stages": [{"saddle_between": "the reactants' complex and the products' complex, by descents on the potential, whose saddle is like this one", "imaginary_mode_cm-1": "710i", "enthalpy_over_the_free_reactants_at_298_K_kJ_mol": {"ωB97M-V": -12.8, "PW6B95-D3(BJ)": -17.1, "PBE0-D3(BJ)": -32.1, "r²SCAN-D4": -32.3, "range": "19.5 kJ/mol, 83% of their mean size", "signs": "agree"}, "of_which_zero_point_kJ_mol": -2.8, "entropy_at_298_K_J_mol_K": -158.0, "parting": ["Al–N 1.88 Å, order 0.83", "H–S 1.49 Å, order 0.68"], "forming": ["Al–S 2.47 Å, order 0.60", "H–N 1.59 Å, order 0.16"], "charge_on_the_first_reactants_atoms_e": -0.09, "structure_Å": "Al 0.00 0.00 0.00; C -1.21 -1.50 2.19; H -1.98 -1.33 2.97; H -1.24 -2.57 1.94; H -0.23 -1.29 2.65; N -1.43 -0.65 1.03; C -2.72 -0.90 0.42; H -2.82 -1.95 0.07; H -2.87 -0.26 -0.46; H -3.55 -0.71 1.13; C 2.81 -0.02 0.01; H 3.38 -0.46 -0.84; H 2.57 1.02 -0.26; H 3.49 0.00 0.88; N 1.59 -0.76 0.28; C 1.85 -2.14 0.63; H 0.90 -2.69 0.78; H 2.44 -2.24 1.56; H 2.41 -2.67 -0.17; C -1.40 1.67 -1.85; H -2.19 1.35 -2.57; H -1.92 1.96 -0.92; H -0.95 2.60 -2.26; N -0.42 0.64 -1.62; C 0.30 0.27 -2.81; H -0.36 -0.14 -3.60; H 0.83 1.14 -3.26; H 1.06 -0.49 -2.58; C 0.94 1.45 2.83; H 1.72 2.22 2.92; H 0.40 1.38 3.78; H 1.42 0.49 2.58; S -0.18 1.96 1.50; H -1.13 0.82 1.55"}], "lowest_complexes_found": [{"what": "the products' complex", "enthalpy_over_the_free_reactants_at_298_K_kJ_mol": {"ωB97M-V": -133.5, "PW6B95-D3(BJ)": -132.0, "PBE0-D3(BJ)": -139.7, "r²SCAN-D4": -134.0, "range": "7.7 kJ/mol, 6% of their mean size", "signs": "agree"}, "entropy_at_298_K_J_mol_K": -153.8, "parting": ["Al–N 2.04 Å, order 0.56", "H–S 3.11 Å, order 0.00"], "forming": ["Al–S 2.23 Å, order 1.09", "H–N 1.02 Å, order 0.93"], "charge_on_the_first_reactants_atoms_e": 0.09}, {"what": "the reactants' complex", "enthalpy_over_the_free_reactants_at_298_K_kJ_mol": {"ωB97M-V": -43.5, "PW6B95-D3(BJ)": -45.6, "PBE0-D3(BJ)": -49.3, "r²SCAN-D4": -46.3, "range": "5.8 kJ/mol, 13% of their mean size", "signs": "agree"}, "entropy_at_298_K_J_mol_K": -147.5, "parting": ["Al–N 1.80 Å, order 1.06", "H–S 1.34 Å, order 0.94"], "forming": ["Al–S 2.55 Å, order 0.45", "H–N 3.28 Å, order 0.00"], "charge_on_the_first_reactants_atoms_e": -0.26}]}], "rates": {"°C": [100, 200, 300, 400], "log10_rate_constant_cm3_per_molecule_and_s": {"ωB97M-V": [-13.0, -13.3, -13.4, -13.5], "PW6B95-D3(BJ)": [-12.4, -12.8, -13.0, -13.2], "PBE0-D3(BJ)": [-10.3, -11.1, -11.7, -12.0], "r²SCAN-D4": [-10.3, -11.1, -11.6, -12.0], "range": [2.7, 2.2, 1.8, 1.5]}, "ωB97M-V_log10_chance_per_collision": [-3.5, -3.9, -4.1, -4.2], "ωB97M-V_limited_at_300_°C_by": "a saddle", "ωB97M-V_tunnelling_factor_at_the_highest_saddle": [1.0, 1.0, 1.0, 1.0]}, "doubts": ["Some of these results are doubtful; see the notes after them."], "notes_on_the_results": {"doubts": ["Its highest saddle lies below the free reactants in electronic energy, where transition-state theory overstates the rate. No barrier was sought on the way into the complex before it."]}, "run_times": ["search over shapes, conformers and spins, with the learned potential OrbMol-v2 (28 atoms): 123 s on 16 vCPUs (AMD EPYC).", "ωB97X-D3(BJ) relaxations and vibrations, and single points in four functionals, in PySCF (28 atoms): 1,302 s on 16 vCPUs (AMD EPYC).", "search over shapes, conformers and spins, with the learned potential OrbMol-v2, 3 runs (6 to 24 atoms): 18 to 173 s each on 4 vCPUs (AMD EPYC).", "ωB97X-D3(BJ) relaxations and vibrations, and single points in four functionals, in PySCF, 2 runs (6 to 10 atoms): 39 to 95 s each on 4 vCPUs (AMD EPYC).", "ωB97X-D3(BJ) relaxations and vibrations, and single points in four functionals, in PySCF (24 atoms): 1,822 s on 8 vCPUs (AMD EPYC).", "search for a reaction's path, with the learned potential OrbMol-v2, 2 runs (34 atoms): 951 to 2,985 s each on 16 vCPUs (AMD EPYC, Intel Xeon).", "ωB97X-D3(BJ) saddle search and vibrations, and single points in four functionals, in PySCF (34 atoms): 3,717 s on 16 vCPUs (AMD EPYC).", "ωB97X-D3(BJ) relaxation of a complex, its vibrations, and single points in four functionals, in PySCF, 2 runs (34 atoms): 3,245 to 3,864 s each on 16 vCPUs (AMD EPYC)."]}